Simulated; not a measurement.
{"step": "SiC* → C* + Si*", "face": "γ-TiAl(110)", "method": "r²SCAN+rVV10 single points in two plane-wave PAW programs, our DFT code and VASP 6.6.1 (at 600 eV, mostly on its GW or hard potentials, with real-space projectors and from a rough start in RPBE), on a saddle and the minima on its two sides, as rev-vdW-DF2 made them from a learned potential's path. They share the slab of 84 atoms, the k-mesh and the smearing. Both values are without spin, so that they can be compared. rev-vdW-DF2 found no moment at the saddle, though r²SCAN may have a lower, magnetic state. The minima needn't be the lowest states of the reactants and products, and a star marks what is adsorbed. This tests the programs, and says nothing of the functional's own error.", "bonded": {"before": "C to 2 Al and 2 Ti; Si to 4 Al and 2 Ti", "top": "C to 2 Al and 2 Ti; Si to 2 Al and 2 Ti", "after": "C to 2 Al and 2 Ti; Si to 4 Al and 1 Ti"}, "top_above_the_minimum_before_it_eV": {"our DFT code": 0.741, "VASP": 0.739, "difference": "0.002 eV, 0.3% of their mean size"}, "top_above_the_minimum_after_it_eV": {"our DFT code": 0.26, "VASP": 0.256, "difference": "0.004 eV, 1.6% of their mean size"}, "run_times": ["r²SCAN+rVV10 single point on a slab in our DFT code, with a search for lower electronic states, 3 runs (86 atoms): 119 to 331 s each on 16 vCPUs (AMD EPYC, Intel Xeon)."]}